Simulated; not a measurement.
{"material": "amorphous Ge₂₀Si₁₄Te₃₈.₃S₂₇.₇", "family": "chalcogenide glasses", "design": {"Ge": 20, "As": 0, "Sb": 0, "Si": 14, "Ga": 0, "chalcogens": {"Te": 58, "S": 42}}, "nominal_atomic_percent": {"Ge": 20, "Si": 14, "Te": 38.28, "S": 27.72}, "method": "One small cell of this glass, which a learned potential quenched from the melt. r²SCAN-D3 in the DFT code relaxed the atoms without spin, in a cell whose volume the potential had set, and HSE06 was run on the result. A gap lies between a cell's highest filled and lowest empty levels at Γ. The gap without tail states leaves about four orbitals per hundred atoms out of each band. The formation energy is from the elements' crystals, with no correction. The quench is many orders of magnitude faster than any real melt's, and the glass has no hydrogen or pores, so a deposited film may be denser or lighter. This composition may crystallise or unmix when it is really melted. In tests r²SCAN-D3 lowered the potential's resting cells by 20 to 75 meV/atom, so the potential's structures are approximate.", "check_against_measurements": "None of these values has been checked against measurements.", "atoms_in_the_cell": {"Ge": 16, "S": 22, "Si": 12, "Te": 31}, "shows_crystalline_order": false, "formation_energy_ev_per_atom": -0.197, "r2scan_gap_ev": 0.846, "r2scan_gap_without_tail_states_ev": 1.305, "hse06_gap_ev": 1.182, "hse06_gap_without_tail_states_ev": 1.707, "relaxation": {"converged": true, "steps": 10, "energy_change_ev": -1.62, "largest_force_left_ev_per_angstrom": 0.046}, "structure_from_the_learned_potential": {"cubic_cell_side_angstrom": 13.905, "positions_angstrom": {"Ge": [[11.834, 5.497, 5.06], [4.165, 8.595, 10.766], [1.099, 13.102, 2.77], [3.735, 6.061, 13.815], [3.381, 5.708, 9.163], [1.287, 8.481, 13.848], [1.635, 6.833, 3.39], [2.959, 5.185, 6.782], [9.1, 8.574, 4.723], [3.17, 0.623, 2.981], [7.844, 11.085, 2.274], [7.609, 11.621, 13.806], [1.852, 11.303, 10.571], [12.358, 3.613, 1.557], [5.316, 13.782, 1.972], [5.584, 4.145, 11.744]], "S": [[1.751, 13.317, 7.533], [12.565, 12.645, 9.061], [7.157, 9.696, 12.663], [3.789, 0.666, 5.204], [8.867, 5.103, 11.311], [9.684, 11.851, 12.894], [0.342, 10.405, 7.038], [1.75, 3.284, 6.434], [9.62, 7.003, 8.537], [10.325, 8.391, 11.869], [12.628, 2.003, 7.734], [12.434, 5.315, 7.26], [4.979, 2.737, 13.678], [12.436, 8.51, 9.019], [12.922, 13.167, 5.387], [9.272, 3.496, 8.217], [2.77, 2.862, 2.979], [6.674, 2.503, 10.394], [8.61, 2.438, 13.677], [2.134, 11.967, 0.991], [10.075, 0.128, 7.226], [2.058, 11.61, 4.336]], "Si": [[9.013, 4.522, 13.379], [11.53, 7.197, 7.587], [8.644, 3.22, 10.264], [3.269, 2.69, 5.048], [10.416, 8.57, 9.746], [9.056, 10.129, 11.828], [0.858, 12.174, 5.941], [0.72, 12.457, 13.417], [6.783, 2.983, 0.808], [10.591, 1.83, 8.428], [12.203, 13.85, 7.293], [0.589, 11.858, 8.591]], "Te": [[0.369, 8.837, 2.342], [10.933, 2.042, 3.033], [13.802, 10.262, 12.332], [12.664, 13.812, 0.406], [4.06, 6.399, 2.568], [4.648, 11.128, 9.942], [1.886, 7.75, 9.815], [9.021, 10.61, 9.372], [1.052, 5.898, 13.523], [5.825, 6.855, 9.421], [1.906, 7.397, 5.905], [6.872, 1.741, 2.984], [9.554, 12.373, 3.706], [5.456, 11.453, 3.17], [11.207, 5.514, 0.206], [11.712, 8.211, 5.176], [3.131, 3.687, 10.691], [8.607, 8.605, 2.188], [10.362, 1.491, 10.897], [3.931, 8.847, 13.466], [9.655, 4.222, 4.328], [7.758, 6.509, 5.492], [5.757, 13.347, 13.342], [8.66, 10.889, 5.853], [5.806, 8.413, 6.922], [13.831, 4.708, 3.518], [4.111, 10.707, 7.257], [5.132, 4.267, 5.698], [7.239, 5.479, 1.01], [0.103, 2.305, 0.025], [1.799, 13.727, 11.553]]}}, "structure_relaxed_by_dft": {"cubic_cell_side_angstrom": 13.905, "positions_angstrom": {"Ge": [[11.848, 5.393, 4.857], [3.928, 8.907, 10.826], [0.919, 13.229, 2.844], [3.794, 6.146, 13.683], [3.315, 5.695, 9.322], [1.127, 8.464, 13.851], [1.605, 6.779, 3.382], [3.21, 5.281, 6.854], [9.15, 8.436, 4.438], [3.062, 0.691, 3.084], [7.988, 11.209, 2.272], [7.67, 11.76, 13.84], [1.814, 10.92, 10.7], [12.459, 3.625, 1.365], [5.307, 0.003, 2.053], [5.38, 4.07, 11.664]], "S": [[1.711, 13.239, 7.718], [12.515, 12.486, 9.224], [7.131, 9.832, 12.708], [3.776, 0.691, 5.265], [8.821, 5.069, 11.247], [9.763, 11.808, 12.941], [0.339, 10.363, 7.115], [1.899, 3.501, 6.361], [9.449, 7.116, 8.267], [10.18, 8.359, 11.711], [12.572, 1.911, 8.069], [12.307, 5.24, 7.111], [4.917, 2.877, 13.704], [12.3, 8.398, 8.941], [12.869, 13.227, 5.613], [9.176, 3.403, 8.279], [3.044, 2.964, 2.996], [6.501, 2.488, 10.353], [8.579, 2.6, 13.762], [2.07, 12.057, 1.155], [10.021, 0.072, 7.372], [1.859, 11.703, 4.397]], "Si": [[8.991, 4.644, 13.349], [11.424, 7.124, 7.476], [8.504, 3.128, 10.329], [3.468, 2.767, 5.083], [10.262, 8.606, 9.583], [9.019, 10.178, 11.787], [0.786, 12.178, 6.102], [0.838, 12.509, 13.437], [6.731, 3.21, 0.84], [10.497, 1.77, 8.612], [12.14, 13.783, 7.542], [0.569, 11.737, 8.764]], "Te": [[0.39, 8.856, 2.396], [11.266, 2.001, 2.926], [13.577, 10.34, 12.555], [12.701, 0.012, 13.832], [3.963, 6.442, 2.469], [4.719, 11.182, 9.617], [1.824, 7.827, 9.823], [9.026, 10.756, 9.366], [1.031, 5.947, 13.262], [5.688, 6.727, 9.988], [1.941, 7.403, 5.901], [6.852, 1.961, 3.024], [9.912, 12.265, 3.676], [5.667, 11.621, 3.293], [11.301, 5.563, 0.066], [11.771, 8.05, 5.061], [2.906, 3.581, 10.7], [8.879, 8.803, 1.912], [10.131, 1.366, 11.042], [3.731, 9.047, 13.458], [9.677, 4.174, 3.983], [7.783, 6.411, 5.084], [6.011, 13.644, 13.412], [8.923, 10.72, 5.705], [5.987, 7.978, 7.341], [0.039, 4.496, 3.458], [4.081, 9.961, 7.276], [5.367, 4.184, 5.946], [7.163, 5.705, 0.843], [0.257, 2.39, 13.717], [2.223, 13.395, 11.568]]}}, "run_times": ["a learned potential's quench at 0.5 K/ps in LAMMPS, 4 melts to a run, 4 runs (400 atoms): 4,849 to 5,471 s each on 4 vCPUs (AMD EPYC).", "a learned potential's quench of 6 small cells in LAMMPS (79 atoms): 173 s on 4 vCPUs (AMD EPYC).", "r²SCAN-D3 relaxation, 6 runs (79 to 81 atoms): 61 to 202 s each on 16 vCPUs (AMD EPYC).", "r²SCAN-D3 single point, 6 runs (79 to 81 atoms): 8 to 12 s each on 16 vCPUs (AMD EPYC).", "HSE06 single point, 6 runs (79 to 81 atoms): 22 to 37 s each on 16 vCPUs (AMD EPYC)."]}